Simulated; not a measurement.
{"formula": "La2Ni3GaSi4", "space_group": "P-4m2", "property": "Bader charges", "method": {"name": "r²SCAN, with Bader's analysis of the density", "program": "our DFT code", "known_error": "In our tests on over 100 crystals, our DFT code's and VASP's mean charges of an element differed by 0.01 e in the median, and by about 0.3 e at most, in perchlorates, where our DFT code's match a calculation with all the electrons."}, "notes": ["Sites are numbered by element in the order of the structure's list, and are given only where an element's atoms differ by 0.05 e or more.", "A Bader charge is not an oxidation state: in a salt it's usually smaller, and in an alloy it also counts how the atoms share the space.", "Our own script averages the atoms' charges, and gives any maximum of the density on a bond between two like atoms of a non-metal or metalloid to those atoms.", "Electrons between the atoms, as in an electride, count as an atom's unless the density has a maximum there."], "values": {"mean_charges_e": {"La": 1.48, "Ni": -0.65, "Ga": 0.0, "Si": -0.25}, "charges_of_unlike_sites_e": {"Ni1": -0.41, "Ni2": -0.77, "Si1": 0.0, "Si2": 0.01, "Si3": -0.51}, "mean_basin_volumes_Å3": {"La": 19.9, "Ni": 14.8, "Ga": 15.5, "Si": 16.5}}, "structure": {"cell": {"a": 4.098, "c": 9.878}, "sites": [["La", "2g", 0, 0.5, 0.2579], ["Ni", "1a", 0, 0, 0], ["Ni", "2g", 0, 0.5, 0.6163], ["Ga", "1b", 0.5, 0.5, 0], ["Si", "1c", 0.5, 0.5, 0.5], ["Si", "1d", 0, 0, 0.5], ["Si", "2g", 0, 0.5, 0.8581]], "relaxed_in": "r²SCAN", "starting_structure": "a guess, made by putting other elements into a known structure and scaling its cell"}, "ground_state": {"method": "r²SCAN", "program": "our DFT code", "energy_above_hull_meV_per_atom": 9, "magnetic_order": "none"}, "run_times": {"this_property": ["Our DFT code, r²SCAN single point with Bader charges (10 atoms, 576 k-points): 46 s on 4 vCPUs (AMD EPYC)."]}}